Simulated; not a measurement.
{"formula": "Ba2Ni2Al", "space_group": "C2/c", "property": "plasma frequency and Fermi velocity", "method": {"name": "r²SCAN", "program": "The DFT code and BoltzTraP2 26.3.1", "known_error": "In our tests on 28 metals, its plasma frequencies missed the measured ones by 13% in the median and were mostly too high, most of all in the magnets Fe and FeSn, at 1.7 and 2.6 times the measured."}, "notes": ["BoltzTraP2 interpolated the bands from 1691 irreducible k-points. The sums over the Fermi surface are at 300 K, without spin–orbit coupling. The plasma frequency is Drude's, unscreened. All electrons are taken to have one mean free path λ, which isn't calculated. Correlations that make electrons heavier are left out."], "structure": {"cell": {"a": 10.865, "b": 6.182, "c": 8.024, "beta": 103.85}, "sites": [["Ba", "8f", 0.1554, 0.1177, 0.1579], ["Ni", "8f", 0.0958, 0.3963, 0.5076], ["Al", "4e", 0, 0.6, 0.25]], "relaxed_in": "r²SCAN", "starting_structure": "a guess, made by putting other elements into a structure that a learned potential had relaxed, and scaling its cell"}, "values": {"plasma_frequency_eV": 2.47, "rms_fermi_velocity_1e5_m_per_s": 3.35, "resistivity_times_mean_free_path_1e-16_ohm_m2": 30.1, "lowest_plasma_frequency_eV": 1.71, "highest_plasma_frequency_eV": 3.25, "resistivity_times_mean_free_path_along_best_axis_1e-16_ohm_m2": 19.5, "resistivity_times_mean_free_path_along_worst_axis_1e-16_ohm_m2": 53.6}, "ground_state": {"method": "r²SCAN", "program": "dft", "energy_above_hull_meV_per_atom": 229, "magnetic_order": "none"}, "notes_on_the_results": {"notes": ["The plasma frequency is 3.25 eV at 16° from c, 2.19 at 16° from the normal to the bc plane and 1.71 along b, with a root mean square of 2.47. On their own k-mesh, these sums have 0.55 states per eV and atom at the Fermi level.", "The resistivity times λ is 19.5 × 10⁻¹⁶ Ω m² at 21° from c, 33.6 at 6° from [101] and 53.6 along b, with a harmonic mean of 30.1."]}, "run_times": {"this_property": ["r²SCAN single point with band energies, 9 runs (10 atoms, 192 k-points): from 13 s (bands at 88 k-points) to 28 s (bands at 320 k-points) on 16 vCPUs (AMD EPYC), summing to 3.4 min.", "BoltzTraP2, band interpolation and Boltzmann transport, 4 runs (10 atoms): from 3 s (7 bands, 88 irreducible k-points) to 12 s (8 bands, 1,691 irreducible k-points) on 4 vCPUs (AMD EPYC), summing to 23 s.", "Together these used 56 vCPU-minutes."]}}